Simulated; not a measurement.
{"series": "Adsorption of the methylaluminium chlorides on bare β-Ga₂O₃(010)", "what_changes": "the number of Cl", "about": "These values are gathered from the members' own records, and the series may have further members that aren't given here. A pair of members is compared in the methods that have both. The methods disagree on it if two put it in opposite orders, each by more than any stated margin, and it's otherwise too close to tell if one is within that margin. Signs are counted likewise. A percentage is null where the mean size is within the margin. Agreement between methods doesn't show that they're right.", "quantities": [{"quantity": "adsorption energy, in eV", "methods_and_checks": ["Plane-wave PAW DFT, with one adsorbate in a periodic slab's cell. A learned potential proposed the poses, r²SCAN+rVV10 relaxed the best, and the other functionals took its lowest structure, which they relaxed again on metals and left as it was elsewhere, so another form may be lower in them. Each value is for the lowest structure found in which the adsorbate stays whole, counted from the clean slab and the free adsorbate, and is negative for binding. A member that reacted in every start, or in effect in its lowest structure, is missing. Reactions weren't searched for and no barrier was calculated, so a member with no remark on a lower product may be only metastable too. Members can also differ in their cell, as each one's coverage shows, and unlike surfaces in their slab's thickness and in how fully they're ended."], "members": [{"member": "AlMe3", "note": "0.7 per nm²; Al bonded to the surface's O at 1.76 Å, with 1 Al–C bond much stretched; counted from a metastable form of the clean slab; counted from the monomer, though its vapour can be largely dimers; the search also met a lower product of a reaction, at -4.84 eV in r²SCAN+rVV10; its class is unchecked against measurements; its own record has a doubt", "r²SCAN+rVV10": -2.72, "rev-vdW-DF2": -2.31, "RPBE-D3": -2.09, "HSE06-D3": -2.7, "ωB97M-V": -2.73}, {"member": "AlMe2Cl", "note": "0.7 per nm²; Al bonded to the surface's O at 1.79 Å; counted from a metastable form of the clean slab; counted from the monomer, though its vapour can be largely dimers; the search also met a lower product of a reaction, at -5.13 eV in r²SCAN+rVV10; its class is unchecked against measurements", "r²SCAN+rVV10": -3.15, "rev-vdW-DF2": -2.62, "RPBE-D3": -2.28, "HSE06-D3": -3.18, "ωB97M-V": -3.12}, {"member": "AlCl3", "note": "0.7 per nm²; Al bonded to the surface's O at 1.82 Å; counted from a metastable form of the clean slab; counted from the monomer, though its vapour can be largely dimers; the search also met a lower product of a reaction, at -4.70 eV in r²SCAN+rVV10; its class is unchecked against measurements", "r²SCAN+rVV10": -3.64, "rev-vdW-DF2": -3.2, "RPBE-D3": -2.76, "HSE06-D3": -3.73, "ωB97M-V": -3.7}], "agreement": {"margin": 0.05, "all methods": {"on_each_member's_sign": {"agree": 3, "disagree": 0}, "on_each_pair's_order": {"agree": 3, "disagree": 0}}, "rev-vdW-DF2 against r²SCAN+rVV10": {"on_each_member's_sign": {"agree": 3, "disagree": 0}, "on_each_pair's_order": {"agree": 3, "disagree": 0}, "mean_difference": 0.46, "mean_absolute_difference_as_percent_of_the_mean_size": 14.5, "mean_absolute_difference_in_changes_between_members_as_percent_of_their_mean_size": 13.0}, "RPBE-D3 against r²SCAN+rVV10": {"on_each_member's_sign": {"agree": 3, "disagree": 0}, "on_each_pair's_order": {"agree": 3, "disagree": 0}, "mean_difference": 0.793, "mean_absolute_difference_as_percent_of_the_mean_size": 25.0, "mean_absolute_difference_in_changes_between_members_as_percent_of_their_mean_size": 27.2}, "HSE06-D3 against r²SCAN+rVV10": {"on_each_member's_sign": {"agree": 3, "disagree": 0}, "on_each_pair's_order": {"agree": 3, "disagree": 0}, "mean_difference": -0.0333, "mean_absolute_difference_as_percent_of_the_mean_size": 1.5, "mean_absolute_difference_in_changes_between_members_as_percent_of_their_mean_size": 12.0}, "ωB97M-V against r²SCAN+rVV10": {"on_each_member's_sign": {"agree": 3, "disagree": 0}, "on_each_pair's_order": {"agree": 3, "disagree": 0}, "mean_difference": -0.0133, "mean_absolute_difference_as_percent_of_the_mean_size": 1.1, "mean_absolute_difference_in_changes_between_members_as_percent_of_their_mean_size": 9.8}}}]}